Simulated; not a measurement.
{"material": "Pnma NiSi(111) on P-3m1 HfS₂(0001)", "family": "metals on semiconductors and insulators", "design": {"substrate": "HfS2", "film": "NiSi", "fit": 1}, "method": "One abrupt interface between two stoichiometric slabs in vacuum, at 0 K, with the film strained to the substrate. Indices are on the axes of each space group's standard setting. Each crystal was relaxed beforehand in r²SCAN+rVV10 in VASP. The learned potential PET-MAD ranked its faces and endings, and with D3 chose the arrangement, and but for magnetic metals and some other magnets set the film's thinning and inner displacements and each slab's far face, which DFT holds as they are. r²SCAN+rVV10 in our DFT code (PAW, 480 eV, dipole correction) relaxed up to 6 Å on each side of the interface, and the same atoms of each slab alone, for up to three pairs of endings. The values are those of the pair with the highest work of separation less the cost of its two cuts, which is the potential's less what the bare slabs gain in DFT. Band edges are those of the unstrained bulk crystals in HSE06, plus any spin–orbit shift from r²SCAN in VASP, lined up by the atoms' potentials in each slab's middle, and followed to the interface along any field there.", "check_against_measurements": {"summary": "The barriers were compared with published measurements on 249 pairs, whatever face was measured and with a pair's two barriers related by its measured gap, and were 0.45 eV off for electrons and 0.53 for holes (root mean square), with the largest misses on wide gaps. Their differences between two substrates under one metal beat predicting none, though for electrons only narrowly without the gaps of over 5 eV, but those between two metals on one substrate didn't: they were 0.44 eV off against 0.38, though 70% of those measured at 0.2 eV or more had the right sign. The works were compared with those of 62 pairs, mostly from liquid drops on ceramics or glass and then raised by 28% (the median by which the solid metals' calculated surface energies exceed their liquids' measured surface tensions), and were 0.76 J/m² too high on average, most of all on nitrides, SiC and diamond, and their differences were worse than predicting none (1.04 against 0.54 J/m²). The dipole is unchecked. Where two metals' barriers were calculated to differ by 0.65 eV or more, the measured difference was typically a third of that, so a ranking of metals is the calculation's, and may not hold in real contacts. The 25 electron barriers that were calculated at 0.6 eV or less, with 1.5 eV or more for holes, were 0.5 eV too low on average. About a fifth of the library was added after this comparison: most of its magnets, ordered alloys and semimetals, every crystal of over 24 atoms, and those with Pr, Nd or a noble gas. Eleven electron barriers with those metals, seven of them Cr's, were then 0.77 eV off, or 0.43 without Cr on BN, which was 2.2 eV too low. Three more were stopped unfinished.", "properties": {"electron barrier": {"bar": "missed, with an error in a change of substrate of 0.63 eV, against a bar of 0.40 and 1.31 for predicting no change", "least_change_taken_as_resolved": "0.65 eV"}, "hole barrier": {"bar": "missed, with an error in a change of substrate of 0.80 eV, against a bar of 0.40 and 1.71 for predicting no change", "least_change_taken_as_resolved": "0.8 eV"}}, "failed": {"a barrier's change between two metals on one substrate": "an error of 0.44 eV, against a bar of 0.40 and 0.38 for predicting no change", "work of separation": "an error in a change of 1.04 J/m², against a bar of 0.45 and 0.54 for predicting no change"}}, "known_limit": "Against measurements of liquid metals on crystals with a gap, this method's works of separation did worse than predicting no change. They are those of ideal, clean faces, and can be many times the measured ones, above all on diamond, SiC and nitrides.", "warnings": ["Nothing tests whether the two crystals would react, or whether this interface could be grown. Other faces, endings or oxygen contents can give very different values."], "caution": "Some of these results are doubtful; see the notes after them.", "substrate": {"formula": "HfS2", "space_group": "P-3m1", "lattice_lengths_A": [3.63, 3.63, 5.885], "face": "(0001)", "cells_in_the_ending": 1, "outer_planes_before_relaxing": "S, Hf at 1.4 Å, S at 2.9 Å", "hse06_gap_eV": 1.85, "r2scan_rvv10_gap_without_spin_orbit_coupling_eV": 1.33, "spin_orbit_coupling_included": true, "bare_ionisation_energy_eV": 6.81, "bare_electron_affinity_eV": 4.96}, "film": {"formula": "NiSi", "space_group": "Pnma", "lattice_lengths_A": [5.109, 3.329, 5.567], "face": "(111)", "cells_in_the_ending": 1, "outer_planes_before_relaxing": "Ni₂, NiSi at 1.1 Å, NiSi₂ at 1.4 Å, Si at 1.8 Å", "note": "The lattice lengths are the unstrained crystal's, and the bare levels the strained film's.", "bare_work_function_eV": 4.52}, "fit": "3 cells of NiSi(111) on 10 of HfS₂(0001), with [1-10] along [1-100], in 114.1 Å² and 240 atoms; the film is strained by +3.6% and −3.3% in the plane and +0.4% along its normal", "values": {"electron_barrier_eV": 0.27, "hole_barrier_eV": 1.58, "work_of_separation_J_per_m2": 1.07, "shortest_distance_across_A": 2.15, "interface_dipole_eV": -0.71}, "standard_errors": {"electron_barrier_eV": 0.2, "hole_barrier_eV": 0.2, "interface_dipole_eV": 0.2}, "definitions": {"electron_barrier_eV": "The substrate's conduction edge less the Fermi level.", "hole_barrier_eV": "The Fermi level less the substrate's valence edge.", "work_of_separation_J_per_m2": "The energy to part the interface into two relaxed slabs, with the film still strained.", "shortest_distance_across_A": "The shortest distance between an atom of the substrate and one of the film.", "interface_dipole_eV": "How far joining raises the film's levels against the substrate's, from where a common vacuum level puts them.", "standard_errors": "Rough allowances for tied endings, a field in a slab, charge in r²SCAN's bands or a semimetal's gap on the k-mesh. They aren't statistical, and leave out the method's own error."}, "search": ["the learned potential PET-MAD, with D3's dispersion, relaxed 48 placings of 3 pairs of endings, and has a work of separation of 1.31 J/m² for this one", "HfS₂ ends, before relaxing and in one cell of its face, in S, Hf at 1.4 Å, S at 2.9 Å", "NiSi ends, before relaxing and in one cell of its face, in Ni₂, NiSi at 1.1 Å, NiSi₂ at 1.4 Å, Si at 1.8 Å"], "other_endings": ["in the same DFT with NiSi ending in Ni, NiSi at 0.8 Å, NiSi₂ at 1.2 Å, Si at 1.5 Å, which ranks 0.32 J/m² behind: electron barrier 0.25 eV, hole barrier 1.60 eV, dipole −0.42 eV and work of separation 0.69 J/m² (its joined cell's furthest atom, of Ni, moved 0.41 Å; less sure, for charge in r²SCAN's own bands)", "in the same DFT with NiSi ending in NiSi, NiSi₂ at 0.4 Å, Si at 0.8 Å, Ni₂ at 1.6 Å, which ranks 0.55 J/m² behind: electron barrier 0.24 eV, hole barrier 1.61 eV, dipole −0.33 eV and work of separation 0.52 J/m² (its joined cell's furthest atom, of Si, moved 0.60 Å; less sure, for charge in r²SCAN's own bands)"], "bonding": "shortest distance across 2.15 Å (Ni–S, the film's atom first); contacts within 1.17 times their covalent radii and 0.7 Å of both atoms' shortest: Ni–S 6.1 per nm² at 2.15–2.44 Å", "structure": {"cell_A": [[0.0, 6.287, 0.0], [-18.149, 0.0, 0.0], [0.0, 0.0, 48.0]], "symbols": "S Hf S S Hf S S Hf S S Hf S S Hf S S Hf S S Hf S S Hf S S Hf S S Hf S S Hf S S Hf S S Hf S S Hf S S Hf S S Hf S S Hf S S Hf S S Hf S S Hf S S Hf S S Hf S S Hf S S Hf S S Hf S S Hf S S Hf S S Hf S S Hf S S Hf S S Hf S S Hf S S Hf S S Hf S S Hf S S Hf S S Hf S S Hf S S Hf S S Hf S Si Ni Si Si Ni Si Ni Ni Si Ni Si Si Ni Si Ni Ni Si Ni Si Si Ni Si Ni Ni Si Ni Si Si Ni Si Ni Ni Si Ni Si Si Ni Si Ni Ni Si Ni Si Si Ni Si Ni Ni Si Ni Si Si Ni Si Ni Ni Si Ni Si Si Ni Si Ni Ni Si Ni Si Si Ni Si Ni Ni Si Ni Si Si Ni Si Ni Ni Si Ni Si Si Ni Si Ni Ni Si Ni Si Si Ni Si Ni Ni Si Ni Si Si Ni Si Ni Ni Si Ni Si Si Ni Si Ni Ni Si Ni Si Si Ni Si Ni Ni", "substrate_atoms": 120, "positions_from_the_learned_potential_A": [[-12.71, 1.04, 7.1], [-14.52, 6.27, 8.54], [-14.52, 2.09, 9.97], [-12.7, 1.05, 12.99], [-14.52, -0.0, 14.42], [-14.52, 2.1, 15.86], [-12.7, 1.05, 18.87], [-14.52, -0.0, 20.31], [-14.52, 2.1, 21.74], [-12.72, 1.01, 24.75], [-14.51, 6.28, 26.19], [-14.51, 2.14, 27.64], [-14.52, 4.18, 7.1], [-16.34, 3.13, 8.54], [-16.34, 5.23, 9.97], [-14.52, 4.19, 12.99], [-16.33, 3.14, 14.42], [-16.33, 5.24, 15.86], [-14.52, 4.19, 18.87], [-16.33, 3.14, 20.31], [-16.33, 5.24, 21.74], [-14.53, 4.22, 24.72], [-16.35, 3.14, 26.12], [-16.39, 5.23, 27.64], [-9.08, 1.04, 7.1], [-10.89, 6.27, 8.54], [-10.89, 2.09, 9.97], [-9.07, 1.05, 12.99], [-10.89, -0.0, 14.42], [-10.89, 2.1, 15.86], [-9.07, 1.05, 18.87], [-10.89, -0.0, 20.31], [-10.89, 2.1, 21.74], [-9.09, 1.01, 24.71], [-10.89, 6.22, 26.14], [-10.84, 2.09, 27.52], [-10.89, 4.18, 7.1], [-12.71, 3.13, 8.54], [-12.71, 5.23, 9.97], [-10.89, 4.19, 12.99], [-12.7, 3.14, 14.42], [-12.7, 5.24, 15.86], [-10.89, 4.19, 18.87], [-12.7, 3.14, 20.31], [-12.7, 5.24, 21.74], [-10.93, 4.19, 24.65], [-12.73, 3.14, 26.12], [-12.73, 5.18, 27.67], [-5.45, 1.04, 7.1], [-7.27, 6.27, 8.54], [-7.26, 2.09, 9.97], [-5.44, 1.05, 12.99], [-7.26, -0.0, 14.42], [-7.26, 2.1, 15.86], [-5.44, 1.05, 18.87], [-7.26, -0.0, 20.31], [-7.26, 2.1, 21.74], [-5.49, 1.08, 24.72], [-7.3, 0.02, 26.2], [-7.27, 2.22, 27.5], [-7.26, 4.18, 7.1], [-9.08, 3.13, 8.54], [-9.08, 5.23, 9.97], [-7.26, 4.19, 12.99], [-9.07, 3.14, 14.42], [-9.07, 5.24, 15.86], [-7.26, 4.19, 18.87], [-9.07, 3.14, 20.31], [-9.07, 5.24, 21.74], [-7.22, 4.26, 24.71], [-9.09, 3.18, 26.0], [-9.12, 5.17, 27.63], [-1.82, 1.04, 7.1], [-3.64, 6.27, 8.54], [-3.63, 2.09, 9.97], [-1.81, 1.05, 12.99], [-3.63, 6.29, 14.42], [-3.63, 2.1, 15.86], [-1.81, 1.05, 18.87], [-3.63, 6.29, 20.31], [-3.63, 2.1, 21.74], [-1.81, 1.04, 24.62], [-3.64, 0.09, 26.08], [-3.59, 2.16, 27.61], [-3.63, 4.18, 7.1], [-5.45, 3.13, 8.54], [-5.45, 5.23, 9.97], [-3.63, 4.19, 12.99], [-5.44, 3.14, 14.42], [-5.44, 5.24, 15.86], [-3.63, 4.19, 18.87], [-5.44, 3.14, 20.31], [-5.44, 5.24, 21.74], [-3.61, 4.25, 24.66], [-5.37, 3.19, 26.09], [-5.39, 5.3, 27.61], [-16.34, 1.04, 7.1], [-0.01, 6.27, 8.54], [-0.0, 2.09, 9.97], [-16.33, 1.05, 12.99], [0.0, 0.0, 14.42], [-0.0, 2.1, 15.86], [-16.33, 1.05, 18.87], [0.0, 0.0, 20.31], [-0.0, 2.1, 21.74], [-16.28, 1.04, 24.72], [-18.15, 0.01, 26.06], [-0.03, 2.07, 27.54], [-0.0, 4.18, 7.1], [-1.82, 3.13, 8.54], [-1.82, 5.23, 9.97], [-0.0, 4.19, 12.99], [-1.81, 3.14, 14.42], [-1.81, 5.24, 15.86], [-0.0, 4.19, 18.87], [-1.81, 3.14, 20.31], [-1.81, 5.24, 21.74], [-18.11, 4.19, 24.65], [-1.79, 3.12, 26.03], [-1.84, 5.22, 27.47], [-0.43, 0.27, 40.9], [-1.9, 1.98, 40.7], [-15.72, 4.61, 40.65], [-2.69, 4.22, 40.59], [-16.44, 0.63, 40.37], [-17.77, 2.57, 40.21], [-17.7, 4.84, 39.53], [-1.93, 5.94, 39.22], [-1.74, 2.04, 38.49], [-3.21, 3.84, 38.26], [-17.09, 0.35, 38.16], [-15.98, 4.11, 38.07], [-17.75, 2.72, 37.87], [-1.05, 4.53, 37.7], [-0.88, 0.58, 36.98], [-3.26, 1.67, 36.71], [-3.05, 4.0, 36.01], [-16.6, 3.72, 35.79], [-0.18, 2.32, 35.63], [-17.33, 6.1, 35.57], [-0.91, 4.69, 35.41], [-2.36, 0.22, 35.19], [-2.15, 2.55, 34.49], [-16.63, 1.55, 34.23], [-16.44, 3.89, 33.52], [-17.89, 5.7, 33.31], [-1.49, 4.29, 33.13], [-0.43, 1.76, 33.06], [-2.2, 0.35, 32.93], [-15.74, 0.11, 32.72], [-3.43, 4.53, 31.98], [-17.91, 3.51, 31.74], [-17.74, 5.93, 31.03], [-1.07, 1.46, 30.85], [-2.86, 0.04, 30.61], [-1.72, 3.71, 30.57], [-15.58, 0.26, 30.5], [-17.05, 2.04, 30.2], [-16.89, 4.34, 29.63], [-1.1, 5.52, 29.45], [-12.53, 4.46, 40.9], [-14.0, 6.17, 40.7], [-9.67, 2.52, 40.65], [-14.79, 2.13, 40.59], [-10.39, 4.82, 40.37], [-11.72, 0.48, 40.21], [-11.65, 2.75, 39.53], [-14.03, 3.84, 39.22], [-13.84, 6.23, 38.49], [-15.31, 1.75, 38.26], [-11.04, 4.54, 38.16], [-9.93, 2.02, 38.07], [-11.7, 0.63, 37.87], [-13.14, 2.43, 37.7], [-12.98, 4.77, 36.98], [-15.36, 5.86, 36.71], [-15.15, 1.9, 36.01], [-10.55, 1.63, 35.79], [-12.28, 0.22, 35.63], [-11.28, 4.0, 35.57], [-13.01, 2.59, 35.41], [-14.46, 4.41, 35.19], [-14.25, 0.46, 34.5], [-10.58, 5.72, 34.22], [-10.4, 1.8, 33.54], [-11.84, 3.63, 33.26], [-13.6, 2.22, 33.14], [-12.54, 5.94, 33.06], [-14.31, 4.57, 32.92], [-9.69, 4.28, 32.67], [-15.52, 2.47, 31.99], [-11.87, 1.42, 31.82], [-11.76, 3.8, 30.92], [-13.16, 5.67, 30.81], [-14.89, 4.23, 30.61], [-13.78, 1.67, 30.57], [-9.53, 4.41, 30.42], [-10.98, 6.21, 30.31], [-10.96, 2.1, 29.66], [-13.28, 3.39, 29.19], [-6.48, 2.37, 40.9], [-7.95, 4.07, 40.7], [-3.62, 0.42, 40.65], [-8.74, 0.03, 40.59], [-4.34, 2.72, 40.37], [-5.67, 4.67, 40.21], [-5.6, 0.65, 39.53], [-7.98, 1.74, 39.22], [-7.79, 4.14, 38.49], [-9.26, 5.94, 38.26], [-4.99, 2.44, 38.16], [-3.88, 6.21, 38.07], [-5.65, 4.82, 37.87], [-7.1, 0.33, 37.7], [-6.93, 2.67, 36.98], [-9.31, 3.77, 36.71], [-9.1, 6.09, 36.01], [-4.5, 5.82, 35.79], [-6.23, 4.41, 35.63], [-5.23, 1.9, 35.57], [-6.96, 0.5, 35.41], [-8.41, 2.32, 35.19], [-8.21, 4.63, 34.5], [-4.53, 3.62, 34.2], [-4.31, 5.98, 33.54], [-5.77, 1.49, 33.28], [-7.54, 0.1, 33.16], [-6.51, 3.8, 33.11], [-8.28, 2.43, 32.93], [-3.62, 2.18, 32.62], [-9.49, 0.33, 32.04], [-5.81, 5.54, 31.86], [-5.66, 1.6, 30.98], [-7.12, 3.51, 30.88], [-8.9, 2.1, 30.6], [-7.74, 5.8, 30.63], [-3.51, 2.29, 30.34], [-5.0, 4.03, 30.33], [-4.93, 6.19, 29.62], [-7.18, 1.27, 29.41]], "relaxed_positions_A": [[-12.71, 1.04, 7.1], [-14.52, 6.27, 8.54], [-14.52, 2.09, 9.97], [-12.7, 1.05, 12.99], [-14.52, 0.0, 14.42], [-14.52, 2.1, 15.86], [-12.7, 1.05, 18.87], [-14.52, 0.0, 20.31], [-14.52, 2.1, 21.74], [-12.72, 1.01, 24.75], [-14.51, 6.26, 26.21], [-14.5, 2.14, 27.65], [-14.52, 4.18, 7.1], [-16.34, 3.13, 8.54], [-16.34, 5.23, 9.97], [-14.52, 4.19, 12.99], [-16.33, 3.14, 14.42], [-16.33, 5.24, 15.86], [-14.52, 4.19, 18.87], [-16.33, 3.14, 20.31], [-16.33, 5.24, 21.74], [-14.51, 4.22, 24.73], [-16.35, 3.14, 26.13], [-16.4, 5.21, 27.64], [-9.08, 1.04, 7.1], [-10.89, 6.27, 8.54], [-10.89, 2.09, 9.97], [-9.07, 1.05, 12.99], [-10.89, 0.0, 14.42], [-10.89, 2.1, 15.86], [-9.07, 1.05, 18.87], [-10.89, 0.0, 20.31], [-10.89, 2.1, 21.74], [-9.08, 1.03, 24.71], [-10.87, 6.24, 26.14], [-10.81, 2.1, 27.55], [-10.89, 4.18, 7.1], [-12.71, 3.13, 8.54], [-12.71, 5.23, 9.97], [-10.89, 4.19, 12.99], [-12.7, 3.14, 14.42], [-12.7, 5.24, 15.86], [-10.89, 4.19, 18.87], [-12.7, 3.14, 20.31], [-12.7, 5.24, 21.74], [-10.93, 4.19, 24.66], [-12.71, 3.12, 26.14], [-12.71, 5.18, 27.67], [-5.45, 1.04, 7.1], [-7.27, 6.27, 8.54], [-7.26, 2.09, 9.97], [-5.44, 1.05, 12.99], [-7.26, 0.0, 14.42], [-7.26, 2.1, 15.86], [-5.44, 1.05, 18.87], [-7.26, 0.0, 20.31], [-7.26, 2.1, 21.74], [-5.5, 1.09, 24.69], [-7.28, 0.06, 26.27], [-7.25, 2.25, 27.52], [-7.26, 4.18, 7.1], [-9.08, 3.13, 8.54], [-9.08, 5.23, 9.97], [-7.26, 4.19, 12.99], [-9.07, 3.14, 14.42], [-9.07, 5.24, 15.86], [-7.26, 4.19, 18.87], [-9.07, 3.14, 20.31], [-9.07, 5.24, 21.74], [-7.22, 4.3, 24.71], [-9.06, 3.19, 26.01], [-9.11, 5.19, 27.62], [-1.82, 1.04, 7.1], [-3.64, 6.27, 8.54], [-3.63, 2.09, 9.97], [-1.81, 1.05, 12.99], [-3.63, 6.29, 14.42], [-3.63, 2.1, 15.86], [-1.81, 1.05, 18.87], [-3.63, 6.29, 20.31], [-3.63, 2.1, 21.74], [-1.79, 1.05, 24.6], [-3.62, 0.1, 26.02], [-3.6, 2.17, 27.54], [-3.63, 4.18, 7.1], [-5.45, 3.13, 8.54], [-5.45, 5.23, 9.97], [-3.63, 4.19, 12.99], [-5.44, 3.14, 14.42], [-5.44, 5.24, 15.86], [-3.63, 4.19, 18.87], [-5.44, 3.14, 20.31], [-5.44, 5.24, 21.74], [-3.62, 4.26, 24.62], [-5.38, 3.21, 26.05], [-5.33, 5.31, 27.61], [-16.34, 1.04, 7.1], [-0.01, 6.27, 8.54], [-0.0, 2.09, 9.97], [-16.33, 1.05, 12.99], [0.0, 0.0, 14.42], [0.0, 2.1, 15.86], [-16.33, 1.05, 18.87], [0.0, 0.0, 20.31], [0.0, 2.1, 21.74], [-16.27, 1.04, 24.73], [-18.14, 0.01, 26.06], [-0.05, 2.09, 27.51], [-0.0, 4.18, 7.1], [-1.82, 3.13, 8.54], [-1.82, 5.23, 9.97], [0.0, 4.19, 12.99], [-1.81, 3.14, 14.42], [-1.81, 5.24, 15.86], [0.0, 4.19, 18.87], [-1.81, 3.14, 20.31], [-1.81, 5.24, 21.74], [-18.1, 4.19, 24.63], [-1.79, 3.14, 26.01], [-1.85, 5.24, 27.46], [-0.47, 0.27, 40.95], [-1.94, 1.97, 40.76], [-15.76, 4.6, 40.71], [-2.73, 4.22, 40.64], [-16.48, 0.62, 40.43], [-17.81, 2.57, 40.27], [-17.74, 4.84, 39.59], [-1.97, 5.93, 39.28], [-1.78, 2.04, 38.55], [-3.25, 3.84, 38.32], [-17.13, 0.34, 38.22], [-16.02, 4.11, 38.12], [-17.79, 2.72, 37.92], [-1.09, 4.52, 37.75], [-0.92, 0.57, 37.03], [-3.31, 1.67, 36.77], [-3.09, 3.99, 36.06], [-16.64, 3.72, 35.85], [-0.22, 2.31, 35.69], [-17.37, 6.09, 35.62], [-0.95, 4.68, 35.47], [-2.4, 0.22, 35.25], [-2.17, 2.55, 34.53], [-16.66, 1.55, 34.28], [-16.45, 3.89, 33.57], [-17.93, 5.7, 33.35], [-1.51, 4.29, 33.17], [-0.46, 1.75, 33.1], [-2.23, 0.36, 32.96], [-15.78, 0.1, 32.78], [-3.42, 4.56, 31.97], [-17.9, 3.5, 31.81], [-17.73, 5.91, 31.07], [-1.04, 1.46, 30.88], [-2.83, 0.08, 30.6], [-1.65, 3.7, 30.56], [-15.55, 0.24, 30.59], [-17.03, 2.03, 30.25], [-16.88, 4.33, 29.67], [-1.08, 5.53, 29.45], [-12.57, 4.46, 40.95], [-14.04, 6.16, 40.76], [-9.71, 2.51, 40.71], [-14.83, 2.12, 40.64], [-10.43, 4.81, 40.43], [-11.76, 0.47, 40.27], [-11.7, 2.74, 39.59], [-14.07, 3.83, 39.28], [-13.88, 6.23, 38.55], [-15.35, 1.74, 38.32], [-11.08, 4.53, 38.22], [-9.98, 2.01, 38.12], [-11.74, 0.62, 37.92], [-13.19, 2.42, 37.75], [-13.02, 4.76, 37.03], [-15.4, 5.86, 36.77], [-15.19, 1.89, 36.06], [-10.59, 1.62, 35.85], [-12.32, 0.22, 35.69], [-11.32, 3.99, 35.62], [-13.05, 2.59, 35.47], [-14.5, 4.41, 35.25], [-14.28, 0.45, 34.55], [-10.62, 5.72, 34.28], [-10.42, 1.8, 33.58], [-11.88, 3.63, 33.3], [-13.6, 2.2, 33.19], [-12.57, 5.94, 33.11], [-14.34, 4.57, 32.96], [-9.73, 4.27, 32.74], [-15.52, 2.46, 32.03], [-11.87, 1.41, 31.86], [-11.74, 3.77, 30.95], [-13.14, 5.65, 30.87], [-14.87, 4.22, 30.63], [-13.77, 1.65, 30.59], [-9.52, 4.4, 30.53], [-10.99, 6.18, 30.35], [-10.92, 2.07, 29.7], [-13.26, 3.37, 29.21], [-6.52, 2.36, 40.95], [-7.99, 4.07, 40.76], [-3.66, 0.41, 40.71], [-8.78, 0.03, 40.64], [-4.38, 2.72, 40.43], [-5.71, 4.66, 40.27], [-5.65, 0.65, 39.59], [-8.02, 1.74, 39.28], [-7.83, 4.13, 38.55], [-9.3, 5.93, 38.32], [-5.03, 2.44, 38.22], [-3.93, 6.2, 38.12], [-5.69, 4.81, 37.92], [-7.14, 0.33, 37.75], [-6.97, 2.67, 37.03], [-9.36, 3.76, 36.77], [-9.14, 6.09, 36.06], [-4.54, 5.81, 35.85], [-6.27, 4.41, 35.69], [-5.27, 1.9, 35.62], [-7.0, 0.49, 35.47], [-8.45, 2.31, 35.25], [-8.24, 4.63, 34.55], [-4.55, 3.62, 34.26], [-4.32, 5.98, 33.58], [-5.8, 1.49, 33.32], [-7.56, 0.08, 33.2], [-6.54, 3.79, 33.16], [-8.31, 2.44, 32.97], [-3.65, 2.18, 32.71], [-9.48, 0.35, 32.05], [-5.82, 5.53, 31.92], [-5.62, 1.59, 31.01], [-7.11, 3.51, 30.94], [-8.86, 2.1, 30.62], [-7.71, 5.77, 30.63], [-3.46, 2.32, 30.45], [-5.01, 3.98, 30.39], [-4.94, 6.11, 29.68], [-7.14, 1.27, 29.43]], "largest_force_eV_per_A": 0.058}, "notes_on_the_results": {"warnings": ["The Fermi level has reached r²SCAN's own conduction band, whose carriers hold it back, so the barriers are less sure. The edges are read just behind the relaxed atoms."]}, "run_times": ["structure search with the learned potential PET-MAD and D3 (240 atoms): 360 s on 16 vCPUs (Intel Xeon).", "r²SCAN+rVV10 potentials and edges of a bulk crystal in our DFT code (3 atoms): 5 s on 16 vCPUs (AMD EPYC).", "HSE06 band edges of a bulk crystal in our DFT code (3 atoms): 8 s on 16 vCPUs (AMD EPYC).", "r²SCAN+rVV10 relaxation of a slab in our DFT code, 3 runs (240 atoms): 1,274 to 1,611 s each on 60 vCPUs (AMD EPYC).", "r²SCAN+rVV10 single point of a slab in our DFT code, 3 runs (240 atoms): 794 to 1,828 s each on 60 vCPUs (AMD EPYC, Intel Xeon).", "r²SCAN+rVV10 relaxation of a slab in our DFT code, 4 runs (120 atoms): 72 to 831 s each on 16 vCPUs (AMD EPYC, Intel Xeon).", "r²SCAN+rVV10 single point of a slab in our DFT code, 4 runs (120 atoms): 121 to 614 s each on 16 vCPUs (AMD EPYC, Intel Xeon).", "r²SCAN+rVV10 relaxation of a slab in our DFT code, with no result as it stopped with an error, 6 runs: 690 to 2,132 s each on 16 vCPUs (AMD EPYC, Intel Xeon)."]}